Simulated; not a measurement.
{"reaction": "NbBr5 + AlH(CH3)2 → NbHBr4 + Al(CH3)2Br", "what": "Exchange of ligands in the gas: Br on Nb changes places with H on the Al of AlH(CH3)2.", "about": "One reaction of two uncharged molecules in the gas. The first is a precursor for atomic layer or chemical vapour deposition, a fragment of one or the product of its earlier exchanges, and the other a co-reactant, etchant, by-product or radical that it may meet. Such reactions run where doses overlap, and are only analogues of those on a surface. The reaction was listed by rule, so the same pair may react faster in another way, and its molecules may never have been made. Each is taken as a monomer, though some, such as BH3 and many of Al's, dimerise. Formulas show which atoms are joined, and no multiple bonds.", "method": {"program": "PySCF 2.15.1, in Gaussian basis sets with density fitting. Elements beyond Kr have scalar-relativistic core potentials, and lighter ones no relativity.", "search": "The learned potential OrbMol-v2 searched each molecule's shapes, conformers and spins. It sought the path from random guesses with the bonds half made, and by drawing the free molecules together, and followed each saddle down on both sides. Isomers of one complex are taken to interconvert freely.", "structures": "The lowest few forms of each molecule and the lowest path's saddles were relaxed in ωB97X-D3(BJ), in def2-TZVP with def2-SVP on C and H. So were that path's intermediates, and the reactants' complex and the deepest one where the potential binds them by over 34 kJ/mol, in one whole spin. That functional also gave the harmonic vibrations (by finite differences), the dipoles, the Mayer bond orders and the Hirshfeld charges, whose free atoms are spherical, spin-restricted Hartree–Fock ones.", "energies": "Single points on those structures in def2-TZVPD, with no counterpoise correction. ωB97M-V is the main method, and each molecule has the spin that is lowest in it. Open shells are unrestricted, and so is a singlet saddle, pair's complex or molecule with a partly filled d shell, where ωB97X-D3(BJ) finds that lower. Those states were tested for stability only in that functional, from which the others start. The d⁰ molecules of Cr, Ru and Os were tested too, unless a doubt says otherwise, but are taken as open shells only where all four functionals prefer that by 8 kJ/mol or more, since exact exchange favours it. Other singlet molecules are restricted and untested. r²SCAN has no exact exchange, and usually puts barriers too low. Spin–orbit coupling is left out, but for the levels of free O, OH and halogen atoms, which are from separate first-order PBE0 runs in our DFT code.", "CCSD(T)": "On restricted Hartree–Fock orbitals with a frozen core, in def2-TZVPP, plus MP2's change on going to def2-QZVPP. It isn't extrapolated to a complete basis. Transition metals' outer s and p shells, and the d shells of Ga to Br and In to I, are correlated in these valence bases with no counterpoise correction, which overbinds their saddles and complexes (by up to 26 kJ/mol, or 39%, in a few tests in MP2).", "thermal_terms": "Ideal gases at 1 bar, of rigid rotors with unscaled harmonic vibrations, each in one conformer. The entropy of modes under about 100 cm⁻¹ is damped by Grimme's formula. All the methods share these terms.", "rates": "Transition-state theory from the free reactants over each saddle, with Eckart's tunnelling. That is in series with their meeting, as hard spheres 5 Å across, and with the products' parting, by detailed balance with such a meeting (or for a single product, with its falling apart at kT/h). They're forward rates, in the limit of high pressure, with any complex in a steady state. An error of 10 kJ/mol changes one eightfold at 300 °C. The shared entropies' error can be tenfold too, and isn't in the spread."}, "known_errors": ["Against measurements on small molecules, ωB97M-V missed three of our five marks. Its reaction enthalpies are off by 7 kJ/mol on average (8%) in 27 cases with no transition metal, which passed, and by 20 (24%) in 14 with one, which missed. Its 16 rates of abstraction are off threefold on average, which passed. Its 12 other rates are off twentyfold, and their changes between like cases by 106%, which missed. The worst are its only two of transition metals: Ti(NMe2)4 with NH3 is ten million times too slow, for no known reason, and Fe(CO)4 with H2, which changes spin, 20,000 times too fast. Its 20 activation energies are off by 7 kJ/mol (42%), which missed. In that order CCSD(T), which lacks that Ti case, is off by 6%, 16%, elevenfold, eightfold and 21%. Four more cases have no calculated rate. Nearly all the rates are of silanes and germanes, and none is of Mo, W, Ru, Rh or Ir, nor of an exchange between centres, a silylation, an addition to an oxo or a transfer of O.", "In 47 random cases with a rate, most of them small, a separate search from other random starts gave one over ten times higher in 1 (2%), by 300,000 times, and over ten times lower in 2.", "DFT refines only the potential's lowest saddle for a stage, unless that fails. "], "molecules": {"NbBr5": {"spin": "singlet", "reacting_bonds": ["Nb–Br 2.45 Å, order 1.16"], "charges_e": ["Nb +0.61"], "dipole_D": 0.01, "symmetry_number": 6}, "AlH(CH3)2": {"spin": "singlet", "reacting_bonds": ["Al–H 1.59 Å, order 0.94"], "charges_e": ["Al +0.55"], "dipole_D": 0.75, "symmetry_number": 2}, "NbHBr4": {"spin": "singlet", "reacting_bonds": ["Nb–H 1.69 Å, order 0.94"], "charges_e": ["Nb +0.59"], "dipole_D": 0.37, "symmetry_number": 2}, "Al(CH3)2Br": {"spin": "singlet", "reacting_bonds": ["Al–Br 2.27 Å, order 1.12"], "charges_e": ["Al +0.55"], "dipole_D": 2.3, "symmetry_number": 2}}, "reaction_enthalpy_at_298_K_kJ_mol": {"ωB97M-V": -85.6, "PW6B95-D3(BJ)": -68.9, "PBE0-D3(BJ)": -74.1, "r²SCAN-D4": -68.8, "CCSD(T)": -75.3, "range": "16.8 kJ/mol, 23% of their mean size", "signs": "agree"}, "of_which_zero_point_kJ_mol": 5.8, "reaction_entropy_at_298_K_J_mol_K": 12.4, "ωB97M-V_reaction_free_energy_at_1_bar_kJ_mol": {"100 °C": -90.3, "200 °C": -91.6, "300 °C": -92.8, "400 °C": -94.0}, "paths": [{"whole_spin": "singlet", "tries": 64, "path": "The lowest found. A lower one may exist.", "stages": [{"no_barrier": "On the potential the free reactants can fall together into the products' complex with no barrier. ωB97X-D3(BJ) single points at 24 places on that approach, from +7 to -179 kJ/mol over those molecules in their lowest spins, show none over 4 kJ/mol, though one between two of them wouldn't show, and that functional and basis tend to bind more than ωB97M-V does."}], "lowest_complexes_found": [{"what": "the products' complex", "enthalpy_over_the_free_reactants_at_298_K_kJ_mol": {"ωB97M-V": -155.0, "PW6B95-D3(BJ)": -144.2, "PBE0-D3(BJ)": -143.3, "r²SCAN-D4": -127.1, "range": "27.9 kJ/mol, 20% of their mean size", "signs": "agree"}, "entropy_at_298_K_J_mol_K": -168.3, "parting": ["Nb–Br 2.70 Å, order 0.65", "Al–H 2.90 Å, order 0.00"], "forming": ["Nb–H 1.71 Å, order 0.92", "Al–Br 2.44 Å, order 0.60"], "other_bonds_between_the_two": ["Br–Al 2.45 Å, order 0.57"], "charge_on_the_first_reactants_atoms_e": 0.06}, {"what": "the reactants' complex", "enthalpy_over_the_free_reactants_at_298_K_kJ_mol": {"ωB97M-V": -32.0, "PW6B95-D3(BJ)": -37.4, "PBE0-D3(BJ)": -36.0, "r²SCAN-D4": -32.4, "range": "5.4 kJ/mol, 16% of their mean size", "signs": "agree"}, "entropy_at_298_K_J_mol_K": -162.4, "parting": ["Nb–Br 2.54 Å, order 0.90", "Al–H 1.60 Å, order 0.92"], "forming": ["Nb–H 4.34 Å, order 0.00", "Al–Br 2.68 Å, order 0.30"], "charge_on_the_first_reactants_atoms_e": 0.28}]}], "rates": {"no_saddle": "The methods enter only by the reaction's free energy, so their agreement says nothing of the rate's error.", "°C": [100, 200, 300, 400], "log10_rate_constant_cm3_per_molecule_and_s": {"hard spheres": [-9.5, -9.5, -9.4, -9.4]}, "ωB97M-V_log10_chance_per_collision": [0.0, 0.0, 0.0, 0.0], "ωB97M-V_limited_at_300_°C_by": "the reactants' meeting, so this is only a ceiling, and the need to line up can make the real rate far lower"}, "run_times": ["search over shapes, conformers and spins, with the learned potential OrbMol-v2, 4 runs (6 to 10 atoms): 15 to 22 s each on 4 vCPUs (AMD EPYC, Intel Xeon).", "ωB97X-D3(BJ) relaxations and vibrations, and single points in four functionals, in PySCF, 2 runs (6 atoms): 526 to 955 s each on 8 vCPUs (AMD EPYC, Intel Xeon).", "ωB97X-D3(BJ) relaxations and vibrations, and single points in four functionals, in PySCF, 2 runs (10 atoms): 106 to 243 s each on 4 vCPUs (AMD EPYC).", "search for a reaction's path, with the learned potential OrbMol-v2 (16 atoms): 328 s on 16 vCPUs (AMD EPYC).", "ωB97X-D3(BJ) single points along a path, in PySCF (16 atoms): 963 s on 16 vCPUs (AMD EPYC).", "ωB97X-D3(BJ) relaxation of a complex, its vibrations, and single points in four functionals, in PySCF, 2 runs (16 atoms): 3,089 to 3,096 s each on 16 vCPUs (AMD EPYC).", "CCSD(T) in a triple-zeta basis, and MP2 in that and a quadruple-zeta one, in PySCF (6 atoms): 1,318 s on 32 vCPUs (AMD EPYC).", "CCSD(T) in a triple-zeta basis, and MP2 in that and a quadruple-zeta one, in PySCF (10 atoms): 158 s on 4 vCPUs (AMD EPYC).", "CCSD(T) in a triple-zeta basis, and MP2 in that and a quadruple-zeta one, in PySCF (6 atoms): 1,187 s on 16 vCPUs (AMD EPYC).", "CCSD(T) in a triple-zeta basis, and MP2 in that and a quadruple-zeta one, in PySCF (10 atoms): 348 s on 8 vCPUs (AMD EPYC)."]}